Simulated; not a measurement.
{"material": "P-3m1 CaMg₂Sb₂(0001) on Cmc2₁ SrBi₂Ta₂O₉(100)", "family": "junctions of semiconductors and insulators", "design": {"substrate": "SrBi2Ta2O9", "film": "CaMg2Sb2", "fit": 1}, "method": "One abrupt interface between two stoichiometric slabs in vacuum, at 0 K, with the film strained to the substrate. Indices are on the axes of each space group's standard setting. Each crystal was relaxed beforehand in r²SCAN+rVV10 in VASP. The learned potential PET-MAD ranked its faces and endings, and with D3 chose the arrangement, and but for magnetic metals and some other magnets set the film's thinning and inner displacements and each slab's far face, which DFT holds as they are. r²SCAN+rVV10 in our DFT code (PAW, 480 eV, dipole correction) relaxed up to 6 Å on each side of the interface, and the same atoms of each slab alone, for up to three pairs of endings. The values are those of the pair with the highest work of separation less the cost of its two cuts, which is the potential's less what the bare slabs gain in DFT. Band edges are those of the unstrained bulk crystals in HSE06, plus any spin–orbit shift from r²SCAN in VASP, lined up by the atoms' potentials in each slab's middle, and followed to the interface along any field there.", "check_against_measurements": {"summary": "The valence offsets were compared with published measurements on 103 pairs, whatever face was measured, and the conduction offsets on 40, many of them derived from measured gaps. They were 0.91 and 0.93 eV off (root mean square). Half of the valence offsets were within 0.38 eV, but 19 missed by over 1 eV, and the worst by 3.9 eV. Sorted afterwards, those with a face that is said to be made neutral by a partly filled plane, or with a warning of a field, did no better than predicting no change, and those with a gap of over 6 eV were about 1.2 eV off. The work and the dipole are unchecked. About a fifth of the library was added after this comparison: most of its magnets, ordered alloys and semimetals, every crystal of over 24 atoms, and those with Pr, Nd or a noble gas.", "properties": {"valence offset": {"bar": "missed, with a mean error in a change of 0.92 eV, against a bar of 0.35 and 1.76 for predicting no change", "least_change_taken_as_resolved": "0.95 eV"}, "conduction offset": {"bar": "missed, with a mean error in a change of 0.70 eV, against a bar of 0.35 and 1.42 for predicting no change", "least_change_taken_as_resolved": "0.95 eV"}}}, "known_limit": "Our DFT code often warns that a k-mesh, which is shifted off Γ, lacks the crystal's symmetry. For 107 bulk crystals with that warning, the HSE06 gaps were within 0.1 eV of VASP's. Its effect on the slabs is untested.", "warnings": ["Only those faces of SrBi₂Ta₂O₉ that have small cells were tried, so it may have one of lower energy.", "Nothing tests how far the two crystals would react in time, or whether this interface could be grown. Other faces, endings or oxygen contents can give very different values."], "caution": "Some of these results are doubtful; see the notes after them.", "substrate": {"formula": "SrBi2Ta2O9", "space_group": "Cmc2_1", "lattice_lengths_A": [24.755, 5.533, 5.518], "face": "(100)", "cells_in_the_ending": 1, "outer_planes_before_relaxing": "O₂, Bi₂ at 1.3 Å, O₂ at 2.3 Å (the cut goes through a plane of O₄, and leaves it partly filled, with O₂)", "on_the_relaxed_bare_face": "each element's outermost atom lies at a depth of 0.0 Å for O, 0.3 Å for Bi, 4.2 Å for Ta and 6.4 Å for Sr", "hse06_gap_eV": 3.74, "r2scan_rvv10_gap_without_spin_orbit_coupling_eV": 2.9, "spin_orbit_coupling_included": true, "bare_ionisation_energy_eV": 7.42, "bare_electron_affinity_eV": 3.68}, "film": {"formula": "CaMg2Sb2", "space_group": "P-3m1", "lattice_lengths_A": [4.652, 4.652, 7.538], "face": "(0001)", "cells_in_the_ending": 1, "outer_planes_before_relaxing": "Mg, Sb at 0.9 Å, Ca at 2.8 Å", "on_the_relaxed_bare_face": "each element's outermost atom lies at a depth of 0.0 Å for Mg, 0.6 Å for Sb and 2.6 Å for Ca", "note": "The lattice lengths are the unstrained crystal's, and the bare levels the strained film's.", "hse06_gap_eV": 1.17, "r2scan_rvv10_gap_without_spin_orbit_coupling_eV": 1.15, "spin_orbit_coupling_included": true, "bare_ionisation_energy_eV": 3.71, "bare_electron_affinity_eV": 2.54}, "fit": "5 cells of CaMg₂Sb₂(0001) on 3 of SrBi₂Ta₂O₉(100), with [1-100] along [01-1], in 91.6 Å² and 243 atoms; the film is strained by +0.8% and −3.0% in the plane and +0.8% along its normal", "values": {"valence_offset_eV": 3.27, "conduction_offset_eV": 0.71, "work_of_separation_J_per_m2": 1.28, "shortest_distance_across_A": 1.96, "interface_dipole_eV": -0.43, "alignment": "staggered (type II), with the lower conduction edge in SrBi₂Ta₂O₉ and the higher valence edge in CaMg₂Sb₂"}, "standard_errors": {}, "definitions": {"valence_offset_eV": "The film's valence edge less the substrate's.", "conduction_offset_eV": "The film's conduction edge less the substrate's.", "work_of_separation_J_per_m2": "The energy to part the interface into two relaxed slabs, with the film still strained.", "shortest_distance_across_A": "The shortest distance between an atom of the substrate and one of the film.", "interface_dipole_eV": "How far joining raises the film's levels against the substrate's, from where a common vacuum level puts them."}, "search": ["the learned potential PET-MAD, with D3's dispersion, relaxed 32 placings, and has a work of separation of 1.35 J/m² for this one", "SrBi₂Ta₂O₉ ends, before relaxing and in one cell of its face, in O₂, Bi₂ at 1.3 Å, O₂ at 2.3 Å (the cut goes through a plane of O₄, and leaves it partly filled, with O₂)", "CaMg₂Sb₂ ends, before relaxing and in one cell of its face, in Mg, Sb at 0.9 Å, Ca at 2.8 Å"], "other_endings": [], "bonding": "shortest distance across 1.96 Å (Mg–O, the film's atom first); contacts within 1.17 times their covalent radii and 0.7 Å of both atoms' shortest: Mg–O 6.6 per nm² at 1.96–2.02 Å, Sb–Bi 2.2 per nm² at 3.02–3.11 Å", "structure": {"cell_A": [[5.518, 5.533, 0.0], [-11.036, 5.533, 0.0], [0.0, 0.0, 60.48]], "symbols": "O O Bi Bi O O Ta Ta O O O O Sr Sr O O O O O O Ta Ta O O Bi Bi O O O O Bi Bi O O Ta Ta O O O O Sr Sr O O O O Ta Ta O O O O Bi Bi O O O O Bi Bi O O Ta Ta O O O O Sr Sr O O O O O O Ta Ta O O Bi Bi O O O O Bi Bi O O Ta Ta O O O O Sr Sr O O O O Ta Ta O O O O Bi Bi O O O O Bi Bi O O Ta Ta O O O O Sr Sr O O O O O O Ta Ta O O Bi Bi O O O O Bi Bi O O Ta Ta O O O O Sr Sr O O O O Ta Ta O O O O Bi Bi O O Mg Sb Ca Sb Mg Mg Sb Ca Sb Mg Mg Sb Ca Sb Mg Mg Sb Ca Sb Mg Mg Sb Ca Sb Mg Mg Sb Ca Sb Mg Mg Sb Ca Sb Mg Mg Sb Ca Sb Mg Mg Sb Ca Sb Mg Mg Sb Ca Sb Mg Mg Sb Ca Sb Mg Mg Sb Ca Sb Mg Mg Sb Ca Sb Mg Mg Sb Ca Sb Mg Mg Sb Ca Sb Mg", "substrate_atoms": 168, "positions_from_the_learned_potential_A": [[-4.12, 5.88, 6.65], [-6.88, 5.21, 6.65], [-0.22, 6.48, 7.76], [-8.5, 4.6, 7.75], [-2.65, 6.31, 9.06], [-5.4, 10.29, 9.06], [-2.68, 6.89, 10.86], [-5.44, 9.71, 10.86], [-1.22, 8.24, 10.8], [-3.99, 8.35, 10.81], [-4.07, 5.57, 11.32], [-6.83, 5.49, 11.32], [-8.24, 4.14, 12.94], [-5.48, 6.92, 12.94], [-5.39, 9.46, 12.94], [-2.63, 7.14, 12.94], [-6.87, 5.45, 14.65], [-4.11, 5.62, 14.65], [-3.91, 8.42, 15.04], [-1.15, 8.18, 15.04], [-5.44, 9.69, 15.04], [-2.69, 6.91, 15.04], [-5.37, 10.03, 16.89], [-2.61, 6.57, 16.89], [-8.49, 4.32, 17.88], [-0.21, 6.75, 17.88], [-4.22, 8.35, 19.09], [-1.46, 8.25, 19.09], [-6.98, 5.48, 19.16], [-4.22, 5.59, 19.16], [-5.73, 3.98, 20.37], [-2.97, 7.08, 20.37], [-2.61, 9.33, 21.36], [-5.37, 7.27, 21.36], [-8.2, 4.14, 23.21], [-5.44, 6.93, 23.21], [-6.67, 5.42, 23.21], [-3.91, 5.65, 23.21], [-4.11, 8.38, 23.6], [-1.35, 8.22, 23.6], [-2.73, 6.91, 25.31], [-5.48, 9.69, 25.31], [-5.39, 6.69, 25.31], [-8.15, 4.38, 25.31], [-1.32, 8.25, 27.02], [-4.06, 8.32, 27.03], [-5.48, 6.94, 27.37], [-8.2, 4.14, 27.4], [-3.99, 5.6, 27.5], [-6.75, 5.47, 27.39], [-5.62, 7.47, 29.21], [-2.65, 9.24, 29.29], [-3.41, 7.55, 30.29], [-5.48, 3.07, 31.21], [-1.65, 7.37, 31.55], [-4.58, 8.9, 31.45], [-9.64, 5.88, 6.65], [4.15, 5.21, 6.65], [-5.74, 6.48, 7.76], [2.54, 4.6, 7.75], [-8.16, 6.31, 9.06], [0.11, 4.76, 9.06], [-8.2, 6.89, 10.86], [0.07, 4.18, 10.86], [-6.74, 8.24, 10.8], [1.53, 2.82, 10.81], [-9.59, 5.57, 11.32], [4.2, 5.49, 11.32], [2.79, 4.14, 12.94], [0.03, 1.39, 12.94], [0.13, 3.92, 12.94], [-8.15, 7.14, 12.94], [4.17, 5.45, 14.65], [-9.63, 5.62, 14.65], [1.6, 2.88, 15.04], [-6.67, 8.18, 15.04], [0.07, 4.16, 15.04], [-8.2, 6.91, 15.04], [0.15, 4.5, 16.89], [-8.12, 6.57, 16.89], [2.55, 4.32, 17.88], [-5.73, 6.75, 17.88], [1.3, 2.82, 19.09], [-6.98, 8.25, 19.09], [4.06, 5.48, 19.16], [-9.74, 5.59, 19.16], [-5.73, 9.52, 20.37], [-8.49, 7.08, 20.37], [2.91, 3.8, 21.36], [0.15, 1.73, 21.36], [2.83, 4.14, 23.21], [0.07, 1.39, 23.21], [4.36, 5.42, 23.21], [-9.43, 5.65, 23.21], [1.41, 2.85, 23.6], [-6.87, 8.22, 23.6], [-8.24, 6.91, 25.31], [0.03, 4.16, 25.31], [0.13, 1.16, 25.31], [2.89, 4.38, 25.31], [-6.85, 8.26, 26.95], [1.45, 2.8, 26.95], [0.09, 1.39, 27.35], [2.83, 4.13, 27.37], [-9.5, 5.57, 27.39], [4.29, 5.5, 27.38], [0.17, 1.83, 29.19], [2.87, 3.89, 29.23], [-9.05, 5.95, 31.41], [-6.79, 8.48, 30.77], [-6.93, 6.38, 31.55], [1.67, 2.59, 31.59], [1.39, 5.88, 6.65], [-1.36, 5.21, 6.65], [-0.22, 0.95, 7.76], [-2.98, 4.6, 7.75], [2.87, 6.31, 9.06], [-5.4, 4.76, 9.06], [-2.68, 1.35, 10.86], [-5.44, 4.18, 10.86], [-1.22, 2.71, 10.8], [-3.99, 2.82, 10.81], [1.44, 5.57, 11.32], [-1.31, 5.49, 11.32], [-2.73, 4.14, 12.94], [0.03, 6.92, 12.94], [-5.39, 3.92, 12.94], [-2.63, 1.61, 12.94], [-1.35, 5.45, 14.65], [1.41, 5.62, 14.65], [-3.91, 2.88, 15.04], [-1.15, 2.65, 15.04], [-5.44, 4.16, 15.04], [-2.69, 1.37, 15.04], [-5.37, 4.5, 16.89], [2.91, 6.57, 16.89], [-2.97, 4.32, 17.88], [-0.21, 1.22, 17.88], [-4.22, 2.82, 19.09], [-1.46, 2.71, 19.09], [-1.46, 5.48, 19.16], [1.3, 5.59, 19.16], [-0.21, 3.98, 20.37], [-2.97, 1.55, 20.37], [-2.61, 3.8, 21.36], [0.15, 7.27, 21.36], [-2.69, 4.14, 23.21], [0.07, 6.93, 23.21], [-1.15, 5.42, 23.21], [1.6, 5.65, 23.21], [-4.11, 2.85, 23.6], [-1.35, 2.68, 23.6], [-2.73, 1.37, 25.31], [-5.48, 4.16, 25.31], [0.13, 6.69, 25.31], [-2.63, 4.38, 25.31], [-1.32, 2.73, 26.98], [-4.08, 2.82, 26.97], [0.07, 6.93, 27.4], [-2.69, 4.14, 27.4], [1.53, 5.58, 27.34], [-1.24, 5.48, 27.45], [0.34, 7.25, 29.22], [-2.62, 3.54, 29.24], [-2.78, 1.43, 29.77], [-0.05, 3.42, 30.59], [-1.31, 1.95, 31.34], [1.62, 7.23, 31.55], [3.54, 5.04, 53.83], [-4.94, 9.8, 53.2], [-6.77, 7.97, 51.23], [3.53, 5.01, 49.39], [-4.95, 9.78, 48.44], [3.54, 5.03, 46.47], [-4.94, 9.8, 45.53], [-6.78, 7.96, 43.66], [3.53, 5.01, 41.79], [-4.95, 9.78, 40.84], [3.54, 5.03, 38.87], [-4.94, 9.82, 37.97], [-6.75, 8.01, 36.13], [3.65, 4.91, 34.11], [-4.88, 9.32, 33.38], [-5.28, 2.82, 53.83], [-2.73, 2.05, 53.2], [0.96, 5.75, 51.23], [-5.3, 2.8, 49.39], [-2.75, 2.03, 48.44], [-5.29, 2.81, 46.47], [-2.73, 2.05, 45.53], [0.95, 5.74, 43.66], [-5.3, 2.8, 41.79], [-2.75, 2.03, 40.84], [-5.29, 2.81, 38.87], [-2.75, 2.04, 37.95], [0.99, 5.74, 35.93], [-5.32, 3.03, 34.23], [-2.5, 1.95, 32.95], [-0.87, 3.93, 53.83], [1.68, 3.16, 53.2], [-0.14, 1.33, 51.23], [-0.89, 3.9, 49.39], [1.67, 3.14, 48.44], [-0.87, 3.92, 46.47], [1.68, 3.16, 45.53], [-0.16, 1.32, 43.66], [-0.89, 3.9, 41.79], [1.67, 3.14, 40.84], [-0.87, 3.92, 38.87], [1.67, 3.15, 37.92], [-0.32, 1.37, 36.06], [-0.92, 3.99, 34.15], [1.64, 3.15, 33.51], [-8.59, 6.14, 53.83], [-6.04, 5.37, 53.2], [-2.35, 9.07, 51.23], [-8.61, 6.12, 49.39], [-6.06, 5.35, 48.44], [-8.6, 6.13, 46.47], [-6.05, 5.37, 45.53], [-2.36, 9.06, 43.66], [-8.61, 6.12, 41.79], [-6.06, 5.35, 40.84], [-8.6, 6.13, 38.87], [-6.05, 5.37, 37.96], [-2.35, 9.01, 36.13], [-8.85, 5.98, 34.37], [-6.22, 5.72, 33.31], [-4.18, 7.25, 53.83], [-1.63, 6.48, 53.2], [-3.45, 4.65, 51.23], [-4.2, 7.22, 49.39], [-1.64, 6.46, 48.44], [-4.18, 7.24, 46.47], [-1.63, 6.48, 45.53], [-3.47, 4.64, 43.66], [-4.2, 7.22, 41.79], [-1.64, 6.46, 40.84], [-4.18, 7.24, 38.87], [-1.6, 6.47, 37.96], [-3.37, 4.57, 36.13], [-4.18, 7.03, 34.56], [-1.66, 6.61, 33.37]], "relaxed_positions_A": [[-4.12, 5.88, 6.65], [-6.88, 5.21, 6.65], [-0.22, 6.48, 7.76], [-8.5, 4.6, 7.75], [-2.65, 6.31, 9.06], [-5.4, 10.29, 9.06], [-2.68, 6.89, 10.86], [-5.44, 9.71, 10.86], [-1.22, 8.24, 10.8], [-3.99, 8.35, 10.81], [-4.07, 5.57, 11.32], [-6.83, 5.49, 11.32], [-8.24, 4.14, 12.94], [-5.48, 6.92, 12.94], [-5.39, 9.46, 12.94], [-2.63, 7.14, 12.94], [-6.87, 5.45, 14.65], [-4.11, 5.62, 14.65], [-3.91, 8.42, 15.04], [-1.15, 8.18, 15.04], [-5.44, 9.69, 15.04], [-2.69, 6.91, 15.04], [-5.37, 10.03, 16.89], [-2.61, 6.57, 16.89], [-8.49, 4.32, 17.88], [-0.21, 6.75, 17.88], [-4.22, 8.35, 19.09], [-1.46, 8.25, 19.09], [-6.98, 5.48, 19.16], [-4.22, 5.59, 19.16], [-5.73, 3.98, 20.37], [-2.97, 7.08, 20.37], [-2.61, 9.33, 21.36], [-5.37, 7.27, 21.36], [-8.2, 4.14, 23.21], [-5.44, 6.93, 23.21], [-6.67, 5.42, 23.21], [-3.91, 5.65, 23.21], [-4.11, 8.38, 23.6], [-1.35, 8.22, 23.6], [-2.73, 6.91, 25.31], [-5.48, 9.69, 25.31], [-5.39, 6.69, 25.31], [-8.15, 4.38, 25.31], [-1.32, 8.25, 27.01], [-4.07, 8.33, 27.01], [-5.48, 6.93, 27.39], [-8.2, 4.12, 27.43], [-3.99, 5.61, 27.5], [-6.75, 5.47, 27.41], [-5.6, 7.51, 29.21], [-2.68, 9.19, 29.29], [-3.45, 7.54, 30.39], [-5.46, 3.1, 31.09], [-1.58, 7.38, 31.49], [-4.57, 9.02, 31.46], [-9.64, 5.88, 6.65], [4.15, 5.21, 6.65], [-5.74, 6.48, 7.76], [2.54, 4.6, 7.75], [-8.16, 6.31, 9.06], [0.11, 4.76, 9.06], [-8.2, 6.89, 10.86], [0.07, 4.18, 10.86], [-6.74, 8.24, 10.8], [1.53, 2.82, 10.81], [-9.59, 5.57, 11.32], [4.2, 5.49, 11.32], [2.79, 4.14, 12.94], [0.03, 1.39, 12.94], [0.13, 3.92, 12.94], [-8.15, 7.14, 12.94], [4.17, 5.45, 14.65], [-9.63, 5.62, 14.65], [1.6, 2.88, 15.04], [-6.67, 8.18, 15.04], [0.07, 4.16, 15.04], [-8.2, 6.91, 15.04], [0.15, 4.5, 16.89], [-8.12, 6.57, 16.89], [2.55, 4.32, 17.88], [-5.73, 6.75, 17.88], [1.3, 2.82, 19.09], [-6.98, 8.25, 19.09], [4.06, 5.48, 19.16], [-9.74, 5.59, 19.16], [-5.73, 9.52, 20.37], [-8.49, 7.08, 20.37], [2.91, 3.8, 21.36], [0.15, 1.73, 21.36], [2.83, 4.14, 23.21], [0.07, 1.39, 23.21], [4.36, 5.42, 23.21], [-9.43, 5.65, 23.21], [1.41, 2.85, 23.6], [-6.87, 8.22, 23.6], [-8.24, 6.91, 25.31], [0.03, 4.16, 25.31], [0.13, 1.16, 25.31], [2.89, 4.38, 25.31], [-6.85, 8.26, 26.94], [1.45, 2.81, 26.98], [0.1, 1.39, 27.39], [2.84, 4.13, 27.38], [-9.49, 5.57, 27.41], [4.29, 5.5, 27.37], [0.12, 1.84, 29.21], [2.9, 3.91, 29.25], [-9.08, 5.96, 31.33], [-6.82, 8.51, 30.81], [-6.95, 6.36, 31.48], [1.7, 2.61, 31.58], [1.39, 5.88, 6.65], [-1.36, 5.21, 6.65], [-0.22, 0.95, 7.76], [-2.98, 4.6, 7.75], [2.87, 6.31, 9.06], [-5.4, 4.76, 9.06], [-2.68, 1.35, 10.86], [-5.44, 4.18, 10.86], [-1.22, 2.71, 10.8], [-3.99, 2.82, 10.81], [1.44, 5.57, 11.32], [-1.31, 5.49, 11.32], [-2.73, 4.14, 12.94], [0.03, 6.92, 12.94], [-5.39, 3.92, 12.94], [-2.63, 1.61, 12.94], [-1.35, 5.45, 14.65], [1.41, 5.62, 14.65], [-3.91, 2.88, 15.04], [-1.15, 2.65, 15.04], [-5.44, 4.16, 15.04], [-2.69, 1.37, 15.04], [-5.37, 4.5, 16.89], [2.91, 6.57, 16.89], [-2.97, 4.32, 17.88], [-0.21, 1.22, 17.88], [-4.22, 2.82, 19.09], [-1.46, 2.71, 19.09], [-1.46, 5.48, 19.16], [1.3, 5.59, 19.16], [-0.21, 3.98, 20.37], [-2.97, 1.55, 20.37], [-2.61, 3.8, 21.36], [0.15, 7.27, 21.36], [-2.69, 4.14, 23.21], [0.07, 6.93, 23.21], [-1.15, 5.42, 23.21], [1.6, 5.65, 23.21], [-4.11, 2.85, 23.6], [-1.35, 2.68, 23.6], [-2.73, 1.37, 25.31], [-5.48, 4.16, 25.31], [0.13, 6.69, 25.31], [-2.63, 4.38, 25.31], [-1.32, 2.73, 26.98], [-4.08, 2.82, 26.97], [0.07, 6.92, 27.4], [-2.69, 4.13, 27.42], [1.54, 5.59, 27.34], [-1.24, 5.48, 27.44], [0.32, 7.27, 29.21], [-2.63, 3.55, 29.25], [-2.72, 1.43, 29.78], [-0.08, 3.47, 30.7], [-1.32, 1.93, 31.37], [1.61, 7.25, 31.5], [3.57, 5.02, 53.83], [-4.91, 9.78, 53.2], [-6.74, 7.95, 51.23], [3.55, 4.99, 49.39], [-4.93, 9.76, 48.44], [3.57, 5.01, 46.48], [-4.92, 9.78, 45.53], [-6.75, 7.94, 43.66], [3.55, 4.99, 41.79], [-4.93, 9.76, 40.84], [3.57, 5.01, 38.88], [-4.92, 9.79, 37.95], [-6.72, 7.96, 36.12], [3.66, 4.9, 34.06], [-4.86, 9.37, 33.39], [-5.26, 2.81, 53.83], [-2.7, 2.04, 53.2], [0.99, 5.74, 51.23], [-5.28, 2.78, 49.39], [-2.72, 2.02, 48.44], [-5.26, 2.8, 46.48], [-2.71, 2.03, 45.53], [0.97, 5.73, 43.66], [-5.28, 2.78, 41.79], [-2.72, 2.02, 40.84], [-5.26, 2.8, 38.88], [-2.73, 2.02, 37.93], [0.99, 5.76, 35.94], [-5.29, 3.03, 34.19], [-2.57, 1.95, 32.96], [-0.84, 3.91, 53.83], [1.71, 3.14, 53.2], [-0.12, 1.31, 51.23], [-0.86, 3.89, 49.39], [1.69, 3.12, 48.44], [-0.85, 3.9, 46.48], [1.71, 3.14, 45.53], [-0.13, 1.3, 43.66], [-0.86, 3.89, 41.79], [1.69, 3.12, 40.84], [-0.85, 3.9, 38.88], [1.69, 3.14, 37.89], [-0.28, 1.32, 36.05], [-0.87, 3.99, 34.03], [1.69, 3.1, 33.5], [-8.57, 6.13, 53.83], [-6.02, 5.36, 53.2], [-2.33, 9.05, 51.23], [-8.59, 6.1, 49.39], [-6.03, 5.34, 48.44], [-8.57, 6.12, 46.48], [-6.02, 5.35, 45.53], [-2.34, 9.05, 43.66], [-8.59, 6.1, 41.79], [-6.03, 5.34, 40.84], [-8.57, 6.12, 38.88], [-6.03, 5.35, 37.94], [-2.33, 8.98, 36.11], [-8.8, 5.97, 34.34], [-6.21, 5.69, 33.23], [-4.15, 7.23, 53.83], [-1.6, 6.46, 53.2], [-3.43, 4.63, 51.23], [-4.17, 7.21, 49.39], [-1.62, 6.44, 48.44], [-4.16, 7.22, 46.48], [-1.6, 6.46, 45.53], [-3.44, 4.62, 43.66], [-4.17, 7.21, 41.79], [-1.62, 6.44, 40.84], [-4.16, 7.22, 38.88], [-1.58, 6.45, 37.94], [-3.37, 4.57, 36.1], [-4.13, 7.01, 34.41], [-1.58, 6.62, 33.3]], "largest_force_eV_per_A": 0.049}, "notes_on_the_results": {"warnings": ["SrBi₂Ta₂O₉'s bare levels, and so the dipole, are those of its partly filled plane, and may be far from a real surface's. So may the line-up, where the crystals hardly bond.", "The joined cell has rearranged, moving an atom of O in SrBi₂Ta₂O₉ by 1.9 Å, and another search could end elsewhere.", "Alone, the slab of SrBi₂Ta₂O₉ has rearranged, moving an atom of O by 2.5 Å. Its bare levels are that slab's, and the work is measured against it."]}, "run_times": ["structure search with the learned potential PET-MAD and D3 (243 atoms): 974 s on 16 vCPUs (AMD EPYC).", "r²SCAN+rVV10 potentials and edges of a bulk crystal in our DFT code, 2 runs (5 to 28 atoms): 6 to 16 s each on 16 vCPUs (AMD EPYC, Intel Xeon).", "HSE06 band edges of a bulk crystal in our DFT code (28 atoms): 33 s on 60 vCPUs (AMD EPYC).", "HSE06 band edges of a bulk crystal in our DFT code (5 atoms): 7 s on 16 vCPUs (AMD EPYC).", "r²SCAN+rVV10 relaxation of a slab in our DFT code, 3 runs (75 to 243 atoms): 63 to 1,292 s each on 16 vCPUs (AMD EPYC, Intel Xeon).", "r²SCAN+rVV10 single point of a slab in our DFT code, 3 runs (75 to 243 atoms): 54 to 680 s each on 16 vCPUs (AMD EPYC)."]}